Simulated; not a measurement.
{"title": "Ordered monolayers of R–COOH (R = dodecyl) on bare monoclinic HfO₂(001)", "method": "Plane-wave PAW DFT in VASP 6.6.1, at 0 K with no vibrations. rev-vdW-DF2 relaxed the structures, and r²SCAN+rVV10, optB88-vdW and BEEF-vdW are single points on those. The three vdW-DFs use VASP's recommended PAW datasets at 500 eV, and r²SCAN+rVV10 harder ones at 600 eV. The single points have real-space projectors, a dipole correction and on a metal a finer mesh of k-points than the relaxations. Smearing is Gaussian, of 0.15 eV on a metal and otherwise 0.03, and energies are extrapolated to none. At each density, rigid molecules with extended chains were packed from random starts, the learned potential PET-MAD-S with D3 relaxed and varied the best of those, and DFT relaxed the lowest few. The free molecule is the lowest of up to four conformers, with its chain extended. A second search on the potential began from the lowest arrangements of the heads and their protons that it had found with ethyl tails.", "known_errors": "This kind of calculation missed our marks against measured monolayers, each of which was compared at its measured density, or else at the one with the lowest energy per molecule. For 33 layers the change of work function was off by 0.5 to 0.6 eV (69 to 87%, by the functional), mostly too negative, which is about as poor as guessing one value. Only 8 of those were measured from a clean face, and there rev-vdW-DF2 was off by 0.4 eV (56%). The tilts of 22 were off by 23° (109%), mostly too large. The thicknesses of 13 were off by 18%, and the densities of 18 by 19%, both mostly too small. The energies are unchecked. A second, harder search of 55 random layers found a packing over 0.1 eV lower for 3 of them, by up to 0.3 eV (16%). It moved their changes of work function, which depend strongly on the packing, by about 0.14 eV (12%) on average, and by up to 1.6 eV. Finer k-points moved 16 layers' energies by at most 0.02 eV (0.3% on average). The layer is a perfect crystal with at most three molecules in its cell, on a flat face. So small a cell can space the heads unevenly, which overstates a layer's crowding. A real layer has disordered chains, domains and pinholes, and may rebuild the face, as thiolates do on Cu, Ag and Au by binding adatoms. The search started from the stated form of the head, with acidic protons free to move, so another form may be lower. No barrier to forming the layer, or to its falling apart, was calculated. The energies leave out the entropy that a gas loses on binding, and any solvent, so they don't by themselves say which density forms. ", "face": {"name": "bare monoclinic HfO₂(001)", "made": "The slab was cut from the bulk crystal, with 4 trilayers, of which the lowest is held. Its back is bare and relaxed. It keeps the lattice constants of r²SCAN+rVV10, and was relaxed again in each layer's own cell.", "reference": "In some cells the clean face takes another form, which in rev-vdW-DF2 lowers its energy by 0.26 eV per nm², and changes its work function by +0.32 eV. The energies and changes of work function all count from that form, whose gain per area and vacuum level are from runs in one such cell."}, "molecule": {"formula": "C₁₃H₂₆O₂", "smiles": "OC(=O)CCCCCCCCCCCC", "R": "dodecyl"}, "equation": "R–COOH → RCOO* + H*", "notation": "* marks what is on the face, and a negative energy is downhill from the clean face and the gas. The H* is on one of the face's anions. A tilt is from the face's normal, and the thickness runs from the clean face's highest atom to each molecule's highest, both other than H, and is averaged over the cell's molecules. The change of work function is that of the vacuum level over the face, against that under the slab. It leaves out band bending.", "layers": [{"molecules_per_nm²": 3.79, "area_per_molecule_Å²": 26.4, "molecules_in_the_cell": 1, "k_points": "3×3", "energy_of_the_equation_per_molecule_eV": {"rev-vdW-DF2": -3.26, "r²SCAN+rVV10": -3.54, "optB88-vdW": -3.81, "BEEF-vdW": -2.48}, "energy_per_area_in_rev-vdW-DF2_eV_per_nm²": -12.4, "change_of_work_function_eV": {"rev-vdW-DF2": -2.13, "r²SCAN+rVV10": -2.18, "optB88-vdW": -2.14, "BEEF-vdW": -2.09}, "tilt_of_each_tail_degrees": [49], "thickness_Å": 11.4, "gauche_bonds_within_the_cell's_tails": 0, "each_molecule's_bonds_to_the_face_Å": ["O–Hf 2.23, O–Hf 2.32, O–Hf 2.48"], "packings_relaxed_with_the_potential": 235, "DFT's_other_packings_above_it_eV_per_molecule": [0.03, 0.06], "notes_on_the_results": {"doubts": ["One of the face's O has moved by 0.8 Å under the layer, and the values include that change of the face."]}}, {"molecules_per_nm²": 2.53, "area_per_molecule_Å²": 39.6, "molecules_in_the_cell": 2, "k_points": "2×3", "energy_of_the_equation_per_molecule_eV": {"rev-vdW-DF2": -3.33, "r²SCAN+rVV10": -3.61, "optB88-vdW": -3.82, "BEEF-vdW": -2.82}, "energy_per_area_in_rev-vdW-DF2_eV_per_nm²": -8.4, "change_of_work_function_eV": {"rev-vdW-DF2": -2.07, "r²SCAN+rVV10": -2.1, "optB88-vdW": -2.07, "BEEF-vdW": -2.02}, "tilt_of_each_tail_degrees": [65, 59], "thickness_Å": 9.4, "gauche_bonds_within_the_cell's_tails": 0, "each_molecule's_bonds_to_the_face_Å": ["O–Hf 2.10, O–Hf 2.28", "O–Hf 2.08, O–Hf 2.24"], "packings_relaxed_with_the_potential": 447, "DFT's_other_packings_above_it_eV_per_molecule": [0.1, 0.11, 0.27], "notes_on_the_results": {"doubts": ["One of the face's O has moved by 2.0 Å under the layer, and the values include that change of the face."]}}], "between_the_densities": {"molecules_per_nm²_with_the_lowest_energy_per_molecule": {"rev-vdW-DF2": 2.53, "r²SCAN+rVV10": 2.53, "optB88-vdW": 2.53, "BEEF-vdW": 2.53}, "one_density_is_within_0.05_eV_of_the_lowest_in_every_method": true, "energy_of_each_added_molecule_eV": {"from 2.53 to 3.79 per nm²": {"rev-vdW-DF2": -3.1, "r²SCAN+rVV10": -3.4, "optB88-vdW": -3.8, "BEEF-vdW": -1.8}}, "note": "An added molecule's energy is a small difference between two layers, which magnifies their errors several times."}, "structure_of_one_layer": {"molecules_per_nm²": 3.79, "cell_Å": [[5.089, 0.0, 0.0], [0.0, 5.184, 0.0], [0.0, 0.0, 48.0]], "atoms_Å": ["O 4.04 3.69 1.00 held", "O 1.29 1.03 1.26 held", "Hf 2.81 4.95 1.89 held", "Hf 0.11 2.40 2.10 held", "O 1.55 3.67 2.67 held", "O 3.63 1.30 3.00 held", "O 3.94 3.97 3.57", "O 0.87 1.61 4.00", "Hf 2.48 2.81 4.46", "Hf 4.75 0.22 4.83", "O 1.25 4.19 5.28", "O 3.18 1.30 5.75", "O 3.61 3.84 6.16", "O 0.43 0.95 6.69", "Hf 2.07 4.95 7.11", "Hf 4.31 2.37 7.47", "O 0.87 3.53 7.91", "O 2.76 1.31 8.38", "O 3.19 3.96 8.79", "O -0.00 1.58 9.33", "Hf 1.64 2.73 9.74", "Hf 3.96 0.16 10.13", "O 0.49 4.19 10.57", "O 2.14 0.94 10.88", "O 4.37 1.54 11.95", "C 3.89 2.69 12.15", "O 3.13 3.32 11.29", "C 4.20 3.43 13.42", "C 2.98 4.16 14.01", "C 3.33 5.06 15.19", "C 2.12 5.81 15.72", "C 2.44 6.76 16.87", "C 1.21 7.52 17.38", "C 1.53 8.48 18.53", "C 0.30 9.24 19.04", "C 0.62 10.19 20.20", "C -0.61 10.95 20.71", "C -0.30 11.87 21.89", "C -1.53 12.61 22.40", "H 4.65 2.73 14.15", "H 4.98 4.17 13.16", "H 2.52 4.77 13.22", "H 2.22 3.41 14.31", "H 4.11 5.78 14.87", "H 3.78 4.46 16.01", "H 1.34 5.09 16.04", "H 1.66 6.38 14.88", "H 2.89 6.19 17.70", "H 3.21 7.49 16.55", "H 0.44 6.80 17.71", "H 0.76 8.09 16.54", "H 2.30 9.21 18.20", "H 1.98 7.91 19.36", "H -0.14 9.82 18.20", "H -0.47 8.52 19.35", "H 1.39 10.91 19.89", "H 1.06 9.61 21.03", "H -1.04 11.54 19.88", "H -1.39 10.23 21.00", "H 0.14 11.27 22.71", "H 0.48 12.59 21.59", "H -1.28 13.28 23.24", "H -2.30 11.91 22.75", "H -1.98 13.23 21.60", "H 1.44 0.20 10.86"]}, "run_times": ["rev-vdW-DF2 relaxation of a molecule in VASP, with the learned potential PET-MAD-S choosing the steps, 2 runs (41 atoms): 335 to 336 s each on 32 vCPUs (AMD EPYC).", "single points of a molecule in VASP, in rev-vdW-DF2, optB88-vdW, BEEF-vdW (41 atoms): 373 s on 32 vCPUs (AMD EPYC).", "single points of a molecule in VASP, in r²SCAN+rVV10 (41 atoms): 443 s on 32 vCPUs (AMD EPYC).", "search over packings with the learned potential PET-MAD-S and D3, 6 runs (35 to 65 atoms): 197 to 561 s each on 16 vCPUs (AMD EPYC, Intel Xeon).", "rev-vdW-DF2 relaxation in VASP, with the learned potential PET-MAD-S choosing the steps, 9 runs (65 to 154 atoms): 222 to 2,121 s each on 32 vCPUs (AMD EPYC, Intel Xeon).", "rev-vdW-DF2 relaxation in VASP, with the learned potential PET-MAD-S choosing the steps, 2 runs (24 atoms): 178 to 376 s each on 16 vCPUs (AMD EPYC).", "single points in VASP, in rev-vdW-DF2, optB88-vdW, BEEF-vdW, 3 runs (65 to 154 atoms): 318 to 1,170 s each on 32 vCPUs (AMD EPYC).", "single points in VASP, in r²SCAN+rVV10, 4 runs (24 to 154 atoms): 299 to 2,426 s each on 32 vCPUs (AMD EPYC, Intel Xeon).", "single points in VASP, in rev-vdW-DF2, with spin, 2 runs (65 to 154 atoms): 262 to 1,739 s each on 32 vCPUs (AMD EPYC, Intel Xeon).", "single points in VASP, in rev-vdW-DF2, optB88-vdW, BEEF-vdW (24 atoms): 341 s on 16 vCPUs (AMD EPYC).", "search over packings with the learned potential PET-MAD-S and D3, 7 runs (94 to 154 atoms): 722 to 2,516 s each on 32 vCPUs (AMD EPYC, Intel Xeon)."]}